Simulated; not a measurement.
{"what_changes": "the metal's precursor", "about": "These values are gathered from the members' own records, and the series may have further members that aren't given here. A pair of members is compared in the methods that have both. The methods disagree on it if two put it in opposite orders, each by more than any stated margin, and it's otherwise too close to tell if one is within that margin. Signs are counted likewise. A percentage is null where the mean size is within the margin. Agreement between methods doesn't show that they're right.", "quantities": [{"quantity": "the lowest temperature at which the film grows, limited or not, in K", "methods_and_checks": ["Our own mean-field simulations of thermal ALD on one face of the film, every 25 °C from 50 to 650 °C, with rate constants from plane-wave DFT: rev-vdW-DF2's structures and vibrations, and each functional's single points. The model has only the film's own surface and buries free carbon only where a quantity says so, so it can miss the decomposition that ends a real window. It assumes that by-products never return, so that an uphill cycle can run, that a dose of Si or B limits itself, and that just one layer of a compound film can react in a cycle, and mixes freely. It also assumes that H and a co-reactant's own species don't crowd the precursor's, though in DFT's layers they do. Many windows rest on that, so a note gives rev-vdW-DF2's value with shared crowding where it differs. Each cycle has its own list of steps, whose choice can change a carbon-bearing precursor's growth hundreds of times, and decide whether there is any. A full layer can jam, since a step's products need their whole size in it, which can give a false lack of growth. Growth can be very sensitive to those sizes: making one residue 7% smaller cut one cycle's a hundredfold, and giving fragments that differ only in H their own sizes, in place of one, moved some onsets by over 200 K, in several functionals alike. Growth counts as the film's where it's near its composition, the precursor doesn't go on depositing with its residues, and no one foreign solid stays favoured, with over one atom a nm² of its foreign elements on the face, through all the doses (in unlimited growth, the precursor's) of the last cycle, or of most of the last ones where they swing. One usually is after some dose, so a real film may be impure. Growth doesn't count as self-limited where a longer dose of the precursor, or of a co-reactant with Al or Zn, was found to raise the deposit steeply, to several layers. All four functionals put every checked deposition from a halide, a carbonyl or RuO4 too far uphill, by about half of its enthalpy's mean size, so a lack of growth, or etching, may be false even where they agree. This model missed our pass mark against published processes (70% of each outcome right, and temperatures within 50 K, better than guessing their median and 75% in order). So did an earlier version, whose cases guided its changes. It ran at its own doses, on flat faces, and is fitted to no case, but wasn't built blind to any. Growth counted, self-limited or not, at any temperature that the paper tried, unless one foreign solid stayed favoured. The figures are rev-vdW-DF2's. Its new cases are too few for a pass. Of 6 processes that grew the metal, it grew it in 3, but all of those are just old cases with one more dose. In 6 that grew an oxide or a nitride, it grew no metal, but nothing else either. For 7 precursors, its temperatures of decomposition were a mean 219 K from the published ones (42% of the absolute temperature; +162 K with its sign), or 120 K (23%; +40 K) if their carbon can become graphite, against 85 K for guessing their median. Many of the published ones are only upper bounds, and one is disputed. On the old cases, which are no test of the changes, it grew the metal in 19 of the 24 that did (RPBE in 4, and rev-vdW-DF2 in 2 if every adsorbate crowds every other), and wrongly in 3 of the 11 that didn't. It was off by 78 K (16%; +58 K) in 18 lowest reported temperatures of growth, against 47 K for guessing, and by 267 K (50%; +255 K) in 8 of decomposition, or 126 K (24%; +37 K) with graphite, against 86 K. Temperatures outside 50 to 650 °C count as those ends, and without graphite 9 of the 15 precursors didn't decompose below 650 °C. Most of the processes that grew the metal burn the ligands of Ru, Rh or Ir, and none confirms the model's growth from a chloride, or of a silicide or an aluminide. The model also missed our pass mark on published processes for Co, Cu, Ni, Pt, W and four nitrides, with no silicide or aluminide among them. They were listed beforehand, but the model was then changed after runs on closely related cycles, and a few weren't calculated. In rev-vdW-DF2 it grew the metal in 13 of 15 that did (7 if every adsorbate crowds every other, and 4 in RPBE), though two of those were only a Cu precursor's own decomposition. The count stayed at 13 until more of nitrogen's steps were added, which made it 14, but that came after these results had been seen, so the gain is no test. It grew the metal in just 2 of 12 more that had been set aside as poorer tests. It grew a conducting nitride in 2 of 10 that did, and only from 450 °C. Of 28 that gave an oxide, another nitride or nothing, it wrongly grew the conductor in 11 (4 with that crowding), and nothing in 14. With O₂ or O₃ as the only co-reactant, all 12 processes of Co, Cu, Ni and W really gave oxides, but it gave the metal in 7. It was off by a mean 122 K (23% of the absolute temperature; +89 K with its sign) in 11 lowest reported temperatures of growth, most of all on the nitrides, against 79 K for guessing their median. In 11 temperatures of decomposition, many only bounds and none on Cu or Ni, it was off by 264 K (51%; +264 K), or 135 K (26%; +84 K) with graphite, against 66 K. Those figures count as 650 °C the 2 that didn't grow below that, and the 7 that didn't decompose (1 with graphite)."], "members": [{"member": "Co(CH2CHCH2)(CO)3", "note": "None up to 923 K in optB88-vdW. With shared crowding, none. The cycles already deposit from 373 K in rev-vdW-DF2 (solid SiO2), and only the favouring of that solid keeps this from counting. How much of it would form wasn't calculated. At 275 °C rev-vdW-DF2 favours solid C after Co(CH2CHCH2)(CO)3, by 1.00 eV an atom; and C after SiHCl3, by 1.07 eV an atom. The model keeps such atoms on top, for another dose to remove, so a real film may be less pure, or that solid. At 300 °C in RPBE the deposit's ratio of Si to Co is over an eighth off 1, so some or all of it is another silicide or the metal, though it counts as CoSi. Any metal from the precursor by itself grows at this compound face's rates, though it would soon cover the face, so such growth may be false. The precursor's carbon has no sink in the model's main runs, so any that stays shuts the face, and limits the growth by assumption. A lack of deposition by the precursor alone, or a window's upper end, is therefore no sign that it's stable. In the other limit, if its carbon can also become graphite with no barrier, which may be too easy, the precursor alone first goes on depositing at 200 °C in rev-vdW-DF2. Up to 400 °C the film is etched as CoCl2 in only some functionals (350 to 400 °C in RPBE), so that may be their error. Whether the film grows up to 400 °C in rev-vdW-DF2 is reversed if a metal atom can join or leave the film with one halogen, as at a kink. In rev-vdW-DF2 at 275 to 325 °C a dose converts or removes nearly all of the main solid in the one layer within reach, so with a deeper reach it might go on.", "rev-vdW-DF2": 473.0, "r²SCAN+rVV10": 523.0, "RPBE": 473.0}, {"member": "Co(CO)3(NO)", "note": "None up to 923 K in rev-vdW-DF2, r²SCAN+rVV10 and optB88-vdW. How much of it would form wasn't calculated. Any metal from the precursor by itself grows at this compound face's rates, though it would soon cover the face, so such growth may be false. The precursor's carbon has no sink in the model's main runs, so any that stays shuts the face, and limits the growth by assumption. A lack of deposition by the precursor alone, or a window's upper end, is therefore no sign that it's stable. In the other limit, if its carbon can also become graphite with no barrier, which may be too easy, the precursor alone first goes on depositing at 200 °C in rev-vdW-DF2. Growth counts as self-limited at 400 to 425 °C in rev-vdW-DF2, though it's unlimited at a lower temperature. Only thresholds tell the two apart, so it may still rise in step with the dose. Such swings need the model's uniform layer, and may not be real. Up to 400 °C the film is etched as CoCl2 in only some functionals (400 °C in RPBE), so that may be their error. Near or below the simulated amounts of N* and O*, DFT's layers rebuild the face or react, so their saturation is unsure, and a real face may go on reacting."}, {"member": "Co(Me-amd)2", "note": "None up to 923 K in rev-vdW-DF2, r²SCAN+rVV10 and optB88-vdW. The cycles already deposit from 873 K in r²SCAN+rVV10 (solid C) and 873 K in RPBE (solid C), and only the favouring of that solid keeps this from counting. How much of it would form wasn't calculated. Any metal from the precursor by itself grows at this compound face's rates, though it would soon cover the face, so such growth may be false. As the precursor lands, a ligand already lets go of much of its hold on the metal, so its binding includes that, and its first barriers aren't those of the whole molecule. Whether a search finds such a form is partly chance, and can make similar precursors' binding differ by over 2 eV. The precursor's carbon has no sink in the model's main runs, so any that stays shuts the face, and limits the growth by assumption. A lack of deposition by the precursor alone, or a window's upper end, is therefore no sign that it's stable. In the other limit, if its carbon can also become graphite with no barrier, which may be too easy, the precursor alone first goes on depositing at 50 °C in rev-vdW-DF2. Each functional takes free Co(Me-amd)2 at its own lowest spin, with 1 unpaired electron in rev-vdW-DF2, but 3 in r²SCAN+rVV10. On the face they all began from rev-vdW-DF2's spin, so one that favours another may bind it too weakly, by up to several tenths of an eV.", "RPBE": 898.0}, {"member": "Co(acac)2", "note": "None up to 923 K in optB88-vdW and RPBE. The cycles already deposit from 548 K in rev-vdW-DF2 (solid SiC), and only the favouring of that solid keeps this from counting. How much of it would form wasn't calculated. At 375 °C rev-vdW-DF2 favours solid SiO2 after Co(acac)2, by 0.95 eV an atom; and C after SiHCl3, by 0.84 eV an atom. The model keeps such atoms on top, for another dose to remove, so a real film may be less pure, or that solid. Any metal from the precursor by itself grows at this compound face's rates, though it would soon cover the face, so such growth may be false. The precursor's carbon has no sink in the model's main runs, so any that stays shuts the face, and limits the growth by assumption. A lack of deposition by the precursor alone, or a window's upper end, is therefore no sign that it's stable. In the other limit, if its carbon can also become graphite with no barrier, which may be too easy, the precursor alone still stops up to 650 °C in rev-vdW-DF2. Other residues, or fragments that don't reach bare C, can still shut the face, so that is no sign of stability either. Each functional takes free Co(acac)2 at its own lowest spin, with 1 unpaired electron in rev-vdW-DF2, but 3 in r²SCAN+rVV10. On the face they all began from rev-vdW-DF2's spin, so one that favours another may bind it too weakly, by up to several tenths of an eV. Up to 400 °C the film is etched as CoCl2 in only some functionals (400 °C in optB88-vdW; 325 to 400 °C in RPBE), so that may be their error. At 325 °C that gas's vapour pressure is about 1e-1 Pa in rev-vdW-DF2, 1e-4 Pa in r²SCAN+rVV10, 1e-2 Pa in optB88-vdW and 1e9 Pa in RPBE.", "rev-vdW-DF2": 598.0, "r²SCAN+rVV10": 598.0}, {"member": "Co(acac)3", "note": "None up to 923 K in optB88-vdW and RPBE. With shared crowding, 573 K. The cycles already deposit from 573 K in rev-vdW-DF2 (solid SiC), and only the favouring of that solid keeps this from counting. How much of it would form wasn't calculated. At 375 °C rev-vdW-DF2 favours solid C after Co(acac)3, by 0.80 eV an atom; and C after SiHCl3, by 0.85 eV an atom. The model keeps such atoms on top, for another dose to remove, so a real film may be less pure, or that solid. The precursor's carbon has no sink in the model's main runs, so any that stays shuts the face, and limits the growth by assumption. A lack of deposition by the precursor alone, or a window's upper end, is therefore no sign that it's stable. In the other limit, if its carbon can also become graphite with no barrier, which may be too easy, the precursor alone first goes on depositing at 325 °C in rev-vdW-DF2. Up to 400 °C the film is etched as CoCl2 in only some functionals (375 to 400 °C in optB88-vdW; 325 to 400 °C in RPBE), so that may be their error. At 325 °C that gas's vapour pressure is about 1e-1 Pa in rev-vdW-DF2, 1e-4 Pa in r²SCAN+rVV10, 1e-2 Pa in optB88-vdW and 1e9 Pa in RPBE.", "rev-vdW-DF2": 598.0}, {"member": "Co(iPr-amd)2", "note": "None up to 923 K in optB88-vdW and RPBE. With shared crowding, none. How much of it would form wasn't calculated. At 325 °C rev-vdW-DF2 favours solid Si3N4 after Co(iPr-amd)2, by 0.85 eV an atom; and C after SiHCl3, by 0.90 eV an atom. The model keeps such atoms on top, for another dose to remove, so a real film may be less pure, or that solid. Any metal from the precursor by itself grows at this compound face's rates, though it would soon cover the face, so such growth may be false. As the precursor lands, a ligand already lets go of much of its hold on the metal, so its binding includes that, and its first barriers aren't those of the whole molecule. Whether a search finds such a form is partly chance, and can make similar precursors' binding differ by over 2 eV. The precursor's carbon has no sink in the model's main runs, so any that stays shuts the face, and limits the growth by assumption. A lack of deposition by the precursor alone, or a window's upper end, is therefore no sign that it's stable. Each functional takes free Co(iPr-amd)2 at its own lowest spin, with 1 unpaired electron in rev-vdW-DF2, but 3 in r²SCAN+rVV10 and 3 in RPBE. On the face they all began from rev-vdW-DF2's spin, so one that favours another may bind it too weakly, by up to several tenths of an eV. Growth counts as self-limited at 175 to 375 °C in rev-vdW-DF2, though it's unlimited at a lower temperature. Only thresholds tell the two apart, so it may still rise in step with the dose. Up to 400 °C the film is etched as CoCl2 in only some functionals (325 to 400 °C in RPBE), so that may be their error. At 325 °C that gas's vapour pressure is about 1e-1 Pa in rev-vdW-DF2, 1e-4 Pa in r²SCAN+rVV10, 1e-2 Pa in optB88-vdW and 1e9 Pa in RPBE.", "rev-vdW-DF2": 523.0, "r²SCAN+rVV10": 548.0}, {"member": "Co(iPr-dad)2", "note": "None up to 923 K in RPBE. With shared crowding, none. How much of it would form wasn't calculated. At 325 °C rev-vdW-DF2 favours solid C after Co(iPr-dad)2, by 0.91 eV an atom; and C after SiHCl3, by 0.85 eV an atom. The model keeps such atoms on top, for another dose to remove, so a real film may be less pure, or that solid. At 275 °C in r²SCAN+rVV10 the deposit's ratio of Si to Co is over an eighth off 1, so some or all of it is another silicide or the metal, though it counts as CoSi. The precursor's carbon has no sink in the model's main runs, so any that stays shuts the face, and limits the growth by assumption. A lack of deposition by the precursor alone, or a window's upper end, is therefore no sign that it's stable. In the other limit, if its carbon can also become graphite with no barrier, which may be too easy, the precursor alone first goes on depositing at 275 °C in rev-vdW-DF2. Up to 400 °C the film is etched as CoCl2 in only some functionals (400 °C in optB88-vdW; 325 to 400 °C in RPBE), so that may be their error. At 325 °C that gas's vapour pressure is about 1e-1 Pa in rev-vdW-DF2, 1e-4 Pa in r²SCAN+rVV10, 1e-2 Pa in optB88-vdW and 1e9 Pa in RPBE.", "r²SCAN+rVV10": 548.0, "optB88-vdW": 473.0}, {"member": "Co(tmeda)Cl2", "note": "With shared crowding, 523 K. At 275 °C rev-vdW-DF2 favours solid C after Co(tmeda)Cl2, by 1.08 eV an atom. The model keeps such atoms on top, for another dose to remove, so a real film may be less pure, or that solid. Any metal from the precursor by itself grows at this compound face's rates, though it would soon cover the face, so such growth may be false. As the precursor lands, a ligand already lets go of much of its hold on the metal, so its binding includes that, and its first barriers aren't those of the whole molecule. Whether a search finds such a form is partly chance, and can make similar precursors' binding differ by over 2 eV. The precursor's carbon has no sink in the model's main runs, so any that stays shuts the face, and limits the growth by assumption. A lack of deposition by the precursor alone, or a window's upper end, is therefore no sign that it's stable. In the other limit, if its carbon can also become graphite with no barrier, which may be too easy, the precursor alone first goes on depositing at 525 °C in rev-vdW-DF2. Growth counts as self-limited at 475 to 650 °C in r²SCAN+rVV10, though it's unlimited at a lower temperature. Only thresholds tell the two apart, so it may still rise in step with the dose. Up to 400 °C the film is etched as CoCl2 in only some functionals (275 to 400 °C in RPBE), so that may be their error. At 275 °C that gas's vapour pressure is about 1e-2 Pa in rev-vdW-DF2, 1e-6 Pa in r²SCAN+rVV10, 1e-3 Pa in optB88-vdW and 1e8 Pa in RPBE.", "rev-vdW-DF2": 423.0, "optB88-vdW": 423.0, "RPBE": 373.0}, {"member": "Co2(CO)8", "note": "None up to 923 K in rev-vdW-DF2, r²SCAN+rVV10, optB88-vdW and RPBE. How much of it would form wasn't calculated. Any metal from the precursor by itself grows at this compound face's rates, though it would soon cover the face, so such growth may be false. The precursor's carbon has no sink in the model's main runs, so any that stays shuts the face, and limits the growth by assumption. A lack of deposition by the precursor alone, or a window's upper end, is therefore no sign that it's stable."}, {"member": "CoCl2", "note": "With shared crowding, 573 K. For this halide the functionals may err downhill. rev-vdW-DF2's enthalpy of 1/2 [CoCl2]2(g) → Co(s) + Cl2(g) at 25 °C is 0.99 eV, 40% under ωB97M-V's 1.66 (which uses the metal's measured sublimation), and optB88-vdW's is near it. So their growth, above all by the precursor alone, may be false or begin too cold. Any metal from the precursor by itself grows at this compound face's rates, though it would soon cover the face, so such growth may be false. The model doesn't let it, so any growth there may be false. Growth counts as self-limited at 500 to 650 °C in r²SCAN+rVV10, though it's unlimited at a lower temperature. Only thresholds tell the two apart, so it may still rise in step with the dose.", "RPBE": 548.0}, {"member": "CoCp(CO)2", "note": "None up to 923 K in optB88-vdW. With shared crowding, none. How much of it would form wasn't calculated. At 375 °C rev-vdW-DF2 favours solid C after CoCp(CO)2, by 1.26 eV an atom; and C after SiHCl3, by 0.86 eV an atom. The model keeps such atoms on top, for another dose to remove, so a real film may be less pure, or that solid. Any metal from the precursor by itself grows at this compound face's rates, though it would soon cover the face, so such growth may be false. The precursor's carbon has no sink in the model's main runs, so any that stays shuts the face, and limits the growth by assumption. A lack of deposition by the precursor alone, or a window's upper end, is therefore no sign that it's stable. In the other limit, if its carbon can also become graphite with no barrier, which may be too easy, the precursor alone first goes on depositing at 425 °C in rev-vdW-DF2. Up to 400 °C the film is etched as CoCl2 in only some functionals (400 °C in RPBE), so that may be their error."}, {"member": "CoCp2", "note": "None up to 923 K in optB88-vdW and RPBE. With shared crowding, 598 K. The cycles already deposit from 598 K in rev-vdW-DF2 (solid SiC), and only the favouring of that solid keeps this from counting. How much of it would form wasn't calculated. At 375 °C rev-vdW-DF2 favours solid C after CoCp2, by 1.17 eV an atom; and C after SiHCl3, by 0.84 eV an atom. The model keeps such atoms on top, for another dose to remove, so a real film may be less pure, or that solid. Any metal from the precursor by itself grows at this compound face's rates, though it would soon cover the face, so such growth may be false. The precursor's carbon has no sink in the model's main runs, so any that stays shuts the face, and limits the growth by assumption. A lack of deposition by the precursor alone, or a window's upper end, is therefore no sign that it's stable. In the other limit, if its carbon can also become graphite with no barrier, which may be too easy, the precursor alone first goes on depositing at 400 °C in rev-vdW-DF2. Up to 400 °C the film is etched as CoCl2 in only some functionals (400 °C in optB88-vdW; 325 to 400 °C in RPBE), so that may be their error. At 325 °C that gas's vapour pressure is about 1e-1 Pa in rev-vdW-DF2, 1e-4 Pa in r²SCAN+rVV10, 1e-2 Pa in optB88-vdW and 1e9 Pa in RPBE.", "r²SCAN+rVV10": 673.0}, {"member": "CoH(PF3)4", "note": "None up to 923 K in rev-vdW-DF2, r²SCAN+rVV10, optB88-vdW and RPBE. Any metal from the precursor by itself grows at this compound face's rates, though it would soon cover the face, so such growth may be false. Up to 400 °C the film is etched as CoCl2 in only some functionals (400 °C in rev-vdW-DF2; 350 to 400 °C in optB88-vdW; 325 to 400 °C in RPBE), so that may be their error. At 325 °C that gas's vapour pressure is about 1e-1 Pa in rev-vdW-DF2, 1e-4 Pa in r²SCAN+rVV10, 1e-2 Pa in optB88-vdW and 1e9 Pa in RPBE."}]}, {"quantity": "the lowest temperature at which the precursor by itself goes on depositing its metal, or a carbide, nitride, oxide or phosphide of it, in K", "methods_and_checks": ["Our own mean-field simulations of thermal ALD on one face of the film, every 25 °C from 50 to 650 °C, with rate constants from plane-wave DFT: rev-vdW-DF2's structures and vibrations, and each functional's single points. The model has only the film's own surface and buries free carbon only where a quantity says so, so it can miss the decomposition that ends a real window. It assumes that by-products never return, so that an uphill cycle can run, that a dose of Si or B limits itself, and that just one layer of a compound film can react in a cycle, and mixes freely. It also assumes that H and a co-reactant's own species don't crowd the precursor's, though in DFT's layers they do. Many windows rest on that, so a note gives rev-vdW-DF2's value with shared crowding where it differs. Each cycle has its own list of steps, whose choice can change a carbon-bearing precursor's growth hundreds of times, and decide whether there is any. A full layer can jam, since a step's products need their whole size in it, which can give a false lack of growth. Growth can be very sensitive to those sizes: making one residue 7% smaller cut one cycle's a hundredfold, and giving fragments that differ only in H their own sizes, in place of one, moved some onsets by over 200 K, in several functionals alike. Growth counts as the film's where it's near its composition, the precursor doesn't go on depositing with its residues, and no one foreign solid stays favoured, with over one atom a nm² of its foreign elements on the face, through all the doses (in unlimited growth, the precursor's) of the last cycle, or of most of the last ones where they swing. One usually is after some dose, so a real film may be impure. Growth doesn't count as self-limited where a longer dose of the precursor, or of a co-reactant with Al or Zn, was found to raise the deposit steeply, to several layers. All four functionals put every checked deposition from a halide, a carbonyl or RuO4 too far uphill, by about half of its enthalpy's mean size, so a lack of growth, or etching, may be false even where they agree. This model missed our pass mark against published processes (70% of each outcome right, and temperatures within 50 K, better than guessing their median and 75% in order). So did an earlier version, whose cases guided its changes. It ran at its own doses, on flat faces, and is fitted to no case, but wasn't built blind to any. Growth counted, self-limited or not, at any temperature that the paper tried, unless one foreign solid stayed favoured. The figures are rev-vdW-DF2's. Its new cases are too few for a pass. Of 6 processes that grew the metal, it grew it in 3, but all of those are just old cases with one more dose. In 6 that grew an oxide or a nitride, it grew no metal, but nothing else either. For 7 precursors, its temperatures of decomposition were a mean 219 K from the published ones (42% of the absolute temperature; +162 K with its sign), or 120 K (23%; +40 K) if their carbon can become graphite, against 85 K for guessing their median. Many of the published ones are only upper bounds, and one is disputed. On the old cases, which are no test of the changes, it grew the metal in 19 of the 24 that did (RPBE in 4, and rev-vdW-DF2 in 2 if every adsorbate crowds every other), and wrongly in 3 of the 11 that didn't. It was off by 78 K (16%; +58 K) in 18 lowest reported temperatures of growth, against 47 K for guessing, and by 267 K (50%; +255 K) in 8 of decomposition, or 126 K (24%; +37 K) with graphite, against 86 K. Temperatures outside 50 to 650 °C count as those ends, and without graphite 9 of the 15 precursors didn't decompose below 650 °C. Most of the processes that grew the metal burn the ligands of Ru, Rh or Ir, and none confirms the model's growth from a chloride, or of a silicide or an aluminide. The model also missed our pass mark on published processes for Co, Cu, Ni, Pt, W and four nitrides, with no silicide or aluminide among them. They were listed beforehand, but the model was then changed after runs on closely related cycles, and a few weren't calculated. In rev-vdW-DF2 it grew the metal in 13 of 15 that did (7 if every adsorbate crowds every other, and 4 in RPBE), though two of those were only a Cu precursor's own decomposition. The count stayed at 13 until more of nitrogen's steps were added, which made it 14, but that came after these results had been seen, so the gain is no test. It grew the metal in just 2 of 12 more that had been set aside as poorer tests. It grew a conducting nitride in 2 of 10 that did, and only from 450 °C. Of 28 that gave an oxide, another nitride or nothing, it wrongly grew the conductor in 11 (4 with that crowding), and nothing in 14. With O₂ or O₃ as the only co-reactant, all 12 processes of Co, Cu, Ni and W really gave oxides, but it gave the metal in 7. It was off by a mean 122 K (23% of the absolute temperature; +89 K with its sign) in 11 lowest reported temperatures of growth, most of all on the nitrides, against 79 K for guessing their median. In 11 temperatures of decomposition, many only bounds and none on Cu or Ni, it was off by 264 K (51%; +264 K), or 135 K (26%; +84 K) with graphite, against 66 K. Those figures count as 650 °C the 2 that didn't grow below that, and the 7 that didn't decompose (1 with graphite)."], "members": [{"member": "Co(CH2CHCH2)(CO)3", "note": "Any metal from the precursor by itself grows at this compound face's rates, though it would soon cover the face, so such growth may be false. The precursor's carbon has no sink in the model's main runs, so any that stays shuts the face, and limits the growth by assumption. A lack of deposition by the precursor alone, or a window's upper end, is therefore no sign that it's stable. In the other limit, if its carbon can also become graphite with no barrier, which may be too easy, the precursor alone first goes on depositing at 200 °C in rev-vdW-DF2.", "rev-vdW-DF2": 548.0, "optB88-vdW": 473.0, "RPBE": 548.0}, {"member": "Co(CO)3(NO)", "note": "Any metal from the precursor by itself grows at this compound face's rates, though it would soon cover the face, so such growth may be false. The precursor's carbon has no sink in the model's main runs, so any that stays shuts the face, and limits the growth by assumption. A lack of deposition by the precursor alone, or a window's upper end, is therefore no sign that it's stable. In the other limit, if its carbon can also become graphite with no barrier, which may be too easy, the precursor alone first goes on depositing at 200 °C in rev-vdW-DF2. Near or below the simulated amounts of N* and O*, DFT's layers rebuild the face or react, so their saturation is unsure, and a real face may go on reacting.", "rev-vdW-DF2": 473.0, "RPBE": 598.0}, {"member": "Co(Me-amd)2", "note": "Perhaps lower in rev-vdW-DF2, optB88-vdW and RPBE. With shared crowding, 348 K. Any metal from the precursor by itself grows at this compound face's rates, though it would soon cover the face, so such growth may be false. As the precursor lands, a ligand already lets go of much of its hold on the metal, so its binding includes that, and its first barriers aren't those of the whole molecule. Whether a search finds such a form is partly chance, and can make similar precursors' binding differ by over 2 eV. The precursor's carbon has no sink in the model's main runs, so any that stays shuts the face, and limits the growth by assumption. A lack of deposition by the precursor alone, or a window's upper end, is therefore no sign that it's stable. In the other limit, if its carbon can also become graphite with no barrier, which may be too easy, the precursor alone first goes on depositing at 50 °C in rev-vdW-DF2. Each functional takes free Co(Me-amd)2 at its own lowest spin, with 1 unpaired electron in rev-vdW-DF2, but 3 in r²SCAN+rVV10. On the face they all began from rev-vdW-DF2's spin, so one that favours another may bind it too weakly, by up to several tenths of an eV.", "rev-vdW-DF2": 323.0, "optB88-vdW": 323.0, "RPBE": 323.0}, {"member": "Co(acac)2", "note": "No temperature can be given in r²SCAN+rVV10, optB88-vdW and RPBE. With shared crowding, 648 K. Any metal from the precursor by itself grows at this compound face's rates, though it would soon cover the face, so such growth may be false. The precursor's carbon has no sink in the model's main runs, so any that stays shuts the face, and limits the growth by assumption. A lack of deposition by the precursor alone, or a window's upper end, is therefore no sign that it's stable. In the other limit, if its carbon can also become graphite with no barrier, which may be too easy, the precursor alone still stops up to 650 °C in rev-vdW-DF2. Other residues, or fragments that don't reach bare C, can still shut the face, so that is no sign of stability either. Each functional takes free Co(acac)2 at its own lowest spin, with 1 unpaired electron in rev-vdW-DF2, but 3 in r²SCAN+rVV10. On the face they all began from rev-vdW-DF2's spin, so one that favours another may bind it too weakly, by up to several tenths of an eV.", "rev-vdW-DF2": 773.0}, {"member": "Co(acac)3", "note": "No temperature can be given in rev-vdW-DF2, r²SCAN+rVV10, optB88-vdW and RPBE. The precursor's carbon has no sink in the model's main runs, so any that stays shuts the face, and limits the growth by assumption. A lack of deposition by the precursor alone, or a window's upper end, is therefore no sign that it's stable. In the other limit, if its carbon can also become graphite with no barrier, which may be too easy, the precursor alone first goes on depositing at 325 °C in rev-vdW-DF2."}, {"member": "Co(iPr-amd)2", "note": "No temperature can be given in r²SCAN+rVV10 and RPBE. Any metal from the precursor by itself grows at this compound face's rates, though it would soon cover the face, so such growth may be false. As the precursor lands, a ligand already lets go of much of its hold on the metal, so its binding includes that, and its first barriers aren't those of the whole molecule. Whether a search finds such a form is partly chance, and can make similar precursors' binding differ by over 2 eV. The precursor's carbon has no sink in the model's main runs, so any that stays shuts the face, and limits the growth by assumption. A lack of deposition by the precursor alone, or a window's upper end, is therefore no sign that it's stable. Each functional takes free Co(iPr-amd)2 at its own lowest spin, with 1 unpaired electron in rev-vdW-DF2, but 3 in r²SCAN+rVV10 and 3 in RPBE. On the face they all began from rev-vdW-DF2's spin, so one that favours another may bind it too weakly, by up to several tenths of an eV.", "rev-vdW-DF2": 373.0, "optB88-vdW": 598.0}, {"member": "Co(iPr-dad)2", "note": "No temperature can be given in rev-vdW-DF2, r²SCAN+rVV10, optB88-vdW and RPBE. With shared crowding, 898 K. The precursor's carbon has no sink in the model's main runs, so any that stays shuts the face, and limits the growth by assumption. A lack of deposition by the precursor alone, or a window's upper end, is therefore no sign that it's stable. In the other limit, if its carbon can also become graphite with no barrier, which may be too easy, the precursor alone first goes on depositing at 275 °C in rev-vdW-DF2."}, {"member": "Co(tmeda)Cl2", "note": "No temperature can be given in r²SCAN+rVV10 and RPBE. Any metal from the precursor by itself grows at this compound face's rates, though it would soon cover the face, so such growth may be false. As the precursor lands, a ligand already lets go of much of its hold on the metal, so its binding includes that, and its first barriers aren't those of the whole molecule. Whether a search finds such a form is partly chance, and can make similar precursors' binding differ by over 2 eV. The precursor's carbon has no sink in the model's main runs, so any that stays shuts the face, and limits the growth by assumption. A lack of deposition by the precursor alone, or a window's upper end, is therefore no sign that it's stable. In the other limit, if its carbon can also become graphite with no barrier, which may be too easy, the precursor alone first goes on depositing at 525 °C in rev-vdW-DF2.", "rev-vdW-DF2": 798.0, "optB88-vdW": 823.0}, {"member": "Co2(CO)8", "note": "Perhaps lower in RPBE. Any metal from the precursor by itself grows at this compound face's rates, though it would soon cover the face, so such growth may be false. The precursor's carbon has no sink in the model's main runs, so any that stays shuts the face, and limits the growth by assumption. A lack of deposition by the precursor alone, or a window's upper end, is therefore no sign that it's stable.", "rev-vdW-DF2": 398.0, "optB88-vdW": 398.0, "RPBE": 323.0}, {"member": "CoCl2", "note": "None up to 923 K in r²SCAN+rVV10 and RPBE. For this halide the functionals may err downhill. rev-vdW-DF2's enthalpy of 1/2 [CoCl2]2(g) → Co(s) + Cl2(g) at 25 °C is 0.99 eV, 40% under ωB97M-V's 1.66 (which uses the metal's measured sublimation), and optB88-vdW's is near it. So their growth, above all by the precursor alone, may be false or begin too cold. Any metal from the precursor by itself grows at this compound face's rates, though it would soon cover the face, so such growth may be false. The model doesn't let it, so any growth there may be false.", "optB88-vdW": 648.0}, {"member": "CoCp(CO)2", "note": "No temperature can be given in r²SCAN+rVV10 and RPBE. With shared crowding, 748 K. Any metal from the precursor by itself grows at this compound face's rates, though it would soon cover the face, so such growth may be false. The precursor's carbon has no sink in the model's main runs, so any that stays shuts the face, and limits the growth by assumption. A lack of deposition by the precursor alone, or a window's upper end, is therefore no sign that it's stable. In the other limit, if its carbon can also become graphite with no barrier, which may be too easy, the precursor alone first goes on depositing at 425 °C in rev-vdW-DF2.", "rev-vdW-DF2": 848.0, "optB88-vdW": 748.0}, {"member": "CoCp2", "note": "No temperature can be given in rev-vdW-DF2, r²SCAN+rVV10 and RPBE. With shared crowding, 723 K. Any metal from the precursor by itself grows at this compound face's rates, though it would soon cover the face, so such growth may be false. The precursor's carbon has no sink in the model's main runs, so any that stays shuts the face, and limits the growth by assumption. A lack of deposition by the precursor alone, or a window's upper end, is therefore no sign that it's stable. In the other limit, if its carbon can also become graphite with no barrier, which may be too easy, the precursor alone first goes on depositing at 400 °C in rev-vdW-DF2.", "optB88-vdW": 798.0}, {"member": "CoH(PF3)4", "note": "None up to 923 K in RPBE. With shared crowding, 873 K. Any metal from the precursor by itself grows at this compound face's rates, though it would soon cover the face, so such growth may be false.", "rev-vdW-DF2": 823.0, "optB88-vdW": 748.0}]}, {"quantity": "the lowest temperature at which one dose of the precursor by itself leaves a C atom a nm² in broken ligands, in K", "methods_and_checks": ["Our own mean-field simulations of thermal ALD on one face of the film, every 25 °C from 50 to 650 °C, with rate constants from plane-wave DFT: rev-vdW-DF2's structures and vibrations, and each functional's single points. The model has only the film's own surface and buries free carbon only where a quantity says so, so it can miss the decomposition that ends a real window. It assumes that by-products never return, so that an uphill cycle can run, that a dose of Si or B limits itself, and that just one layer of a compound film can react in a cycle, and mixes freely. It also assumes that H and a co-reactant's own species don't crowd the precursor's, though in DFT's layers they do. Many windows rest on that, so a note gives rev-vdW-DF2's value with shared crowding where it differs. Each cycle has its own list of steps, whose choice can change a carbon-bearing precursor's growth hundreds of times, and decide whether there is any. A full layer can jam, since a step's products need their whole size in it, which can give a false lack of growth. Growth can be very sensitive to those sizes: making one residue 7% smaller cut one cycle's a hundredfold, and giving fragments that differ only in H their own sizes, in place of one, moved some onsets by over 200 K, in several functionals alike. Growth counts as the film's where it's near its composition, the precursor doesn't go on depositing with its residues, and no one foreign solid stays favoured, with over one atom a nm² of its foreign elements on the face, through all the doses (in unlimited growth, the precursor's) of the last cycle, or of most of the last ones where they swing. One usually is after some dose, so a real film may be impure. Growth doesn't count as self-limited where a longer dose of the precursor, or of a co-reactant with Al or Zn, was found to raise the deposit steeply, to several layers. All four functionals put every checked deposition from a halide, a carbonyl or RuO4 too far uphill, by about half of its enthalpy's mean size, so a lack of growth, or etching, may be false even where they agree. This model missed our pass mark against published processes (70% of each outcome right, and temperatures within 50 K, better than guessing their median and 75% in order). So did an earlier version, whose cases guided its changes. It ran at its own doses, on flat faces, and is fitted to no case, but wasn't built blind to any. Growth counted, self-limited or not, at any temperature that the paper tried, unless one foreign solid stayed favoured. The figures are rev-vdW-DF2's. Its new cases are too few for a pass. Of 6 processes that grew the metal, it grew it in 3, but all of those are just old cases with one more dose. In 6 that grew an oxide or a nitride, it grew no metal, but nothing else either. For 7 precursors, its temperatures of decomposition were a mean 219 K from the published ones (42% of the absolute temperature; +162 K with its sign), or 120 K (23%; +40 K) if their carbon can become graphite, against 85 K for guessing their median. Many of the published ones are only upper bounds, and one is disputed. On the old cases, which are no test of the changes, it grew the metal in 19 of the 24 that did (RPBE in 4, and rev-vdW-DF2 in 2 if every adsorbate crowds every other), and wrongly in 3 of the 11 that didn't. It was off by 78 K (16%; +58 K) in 18 lowest reported temperatures of growth, against 47 K for guessing, and by 267 K (50%; +255 K) in 8 of decomposition, or 126 K (24%; +37 K) with graphite, against 86 K. Temperatures outside 50 to 650 °C count as those ends, and without graphite 9 of the 15 precursors didn't decompose below 650 °C. Most of the processes that grew the metal burn the ligands of Ru, Rh or Ir, and none confirms the model's growth from a chloride, or of a silicide or an aluminide. The model also missed our pass mark on published processes for Co, Cu, Ni, Pt, W and four nitrides, with no silicide or aluminide among them. They were listed beforehand, but the model was then changed after runs on closely related cycles, and a few weren't calculated. In rev-vdW-DF2 it grew the metal in 13 of 15 that did (7 if every adsorbate crowds every other, and 4 in RPBE), though two of those were only a Cu precursor's own decomposition. The count stayed at 13 until more of nitrogen's steps were added, which made it 14, but that came after these results had been seen, so the gain is no test. It grew the metal in just 2 of 12 more that had been set aside as poorer tests. It grew a conducting nitride in 2 of 10 that did, and only from 450 °C. Of 28 that gave an oxide, another nitride or nothing, it wrongly grew the conductor in 11 (4 with that crowding), and nothing in 14. With O₂ or O₃ as the only co-reactant, all 12 processes of Co, Cu, Ni and W really gave oxides, but it gave the metal in 7. It was off by a mean 122 K (23% of the absolute temperature; +89 K with its sign) in 11 lowest reported temperatures of growth, most of all on the nitrides, against 79 K for guessing their median. In 11 temperatures of decomposition, many only bounds and none on Cu or Ni, it was off by 264 K (51%; +264 K), or 135 K (26%; +84 K) with graphite, against 66 K. Those figures count as 650 °C the 2 that didn't grow below that, and the 7 that didn't decompose (1 with graphite)."], "members": [{"member": "Co(CH2CHCH2)(CO)3", "note": "Any metal from the precursor by itself grows at this compound face's rates, though it would soon cover the face, so such growth may be false. The precursor's carbon has no sink in the model's main runs, so any that stays shuts the face, and limits the growth by assumption. A lack of deposition by the precursor alone, or a window's upper end, is therefore no sign that it's stable. In the other limit, if its carbon can also become graphite with no barrier, which may be too easy, the precursor alone first goes on depositing at 200 °C in rev-vdW-DF2.", "rev-vdW-DF2": 398.0, "r²SCAN+rVV10": 423.0, "optB88-vdW": 398.0, "RPBE": 398.0}, {"member": "Co(CO)3(NO)", "note": "None up to 923 K in rev-vdW-DF2, r²SCAN+rVV10, optB88-vdW and RPBE. Any metal from the precursor by itself grows at this compound face's rates, though it would soon cover the face, so such growth may be false. The precursor's carbon has no sink in the model's main runs, so any that stays shuts the face, and limits the growth by assumption. A lack of deposition by the precursor alone, or a window's upper end, is therefore no sign that it's stable. In the other limit, if its carbon can also become graphite with no barrier, which may be too easy, the precursor alone first goes on depositing at 200 °C in rev-vdW-DF2. Near or below the simulated amounts of N* and O*, DFT's layers rebuild the face or react, so their saturation is unsure, and a real face may go on reacting."}, {"member": "Co(Me-amd)2", "note": "Perhaps lower in rev-vdW-DF2, r²SCAN+rVV10 and optB88-vdW. Any metal from the precursor by itself grows at this compound face's rates, though it would soon cover the face, so such growth may be false. As the precursor lands, a ligand already lets go of much of its hold on the metal, so its binding includes that, and its first barriers aren't those of the whole molecule. Whether a search finds such a form is partly chance, and can make similar precursors' binding differ by over 2 eV. The precursor's carbon has no sink in the model's main runs, so any that stays shuts the face, and limits the growth by assumption. A lack of deposition by the precursor alone, or a window's upper end, is therefore no sign that it's stable. In the other limit, if its carbon can also become graphite with no barrier, which may be too easy, the precursor alone first goes on depositing at 50 °C in rev-vdW-DF2. Each functional takes free Co(Me-amd)2 at its own lowest spin, with 1 unpaired electron in rev-vdW-DF2, but 3 in r²SCAN+rVV10. On the face they all began from rev-vdW-DF2's spin, so one that favours another may bind it too weakly, by up to several tenths of an eV.", "rev-vdW-DF2": 323.0, "r²SCAN+rVV10": 323.0, "optB88-vdW": 323.0, "RPBE": 348.0}, {"member": "Co(acac)2", "note": "None up to 923 K in RPBE. Perhaps lower in rev-vdW-DF2, r²SCAN+rVV10 and optB88-vdW. Any metal from the precursor by itself grows at this compound face's rates, though it would soon cover the face, so such growth may be false. The precursor's carbon has no sink in the model's main runs, so any that stays shuts the face, and limits the growth by assumption. A lack of deposition by the precursor alone, or a window's upper end, is therefore no sign that it's stable. In the other limit, if its carbon can also become graphite with no barrier, which may be too easy, the precursor alone still stops up to 650 °C in rev-vdW-DF2. Other residues, or fragments that don't reach bare C, can still shut the face, so that is no sign of stability either. Each functional takes free Co(acac)2 at its own lowest spin, with 1 unpaired electron in rev-vdW-DF2, but 3 in r²SCAN+rVV10. On the face they all began from rev-vdW-DF2's spin, so one that favours another may bind it too weakly, by up to several tenths of an eV.", "rev-vdW-DF2": 323.0, "r²SCAN+rVV10": 323.0, "optB88-vdW": 323.0}, {"member": "Co(acac)3", "note": "None up to 923 K in RPBE. Perhaps lower in rev-vdW-DF2, r²SCAN+rVV10 and optB88-vdW. The precursor's carbon has no sink in the model's main runs, so any that stays shuts the face, and limits the growth by assumption. A lack of deposition by the precursor alone, or a window's upper end, is therefore no sign that it's stable. In the other limit, if its carbon can also become graphite with no barrier, which may be too easy, the precursor alone first goes on depositing at 325 °C in rev-vdW-DF2.", "rev-vdW-DF2": 323.0, "r²SCAN+rVV10": 323.0, "optB88-vdW": 323.0}, {"member": "Co(iPr-amd)2", "note": "None up to 923 K in RPBE. Perhaps lower in rev-vdW-DF2, r²SCAN+rVV10 and optB88-vdW. Any metal from the precursor by itself grows at this compound face's rates, though it would soon cover the face, so such growth may be false. As the precursor lands, a ligand already lets go of much of its hold on the metal, so its binding includes that, and its first barriers aren't those of the whole molecule. Whether a search finds such a form is partly chance, and can make similar precursors' binding differ by over 2 eV. The precursor's carbon has no sink in the model's main runs, so any that stays shuts the face, and limits the growth by assumption. A lack of deposition by the precursor alone, or a window's upper end, is therefore no sign that it's stable. Each functional takes free Co(iPr-amd)2 at its own lowest spin, with 1 unpaired electron in rev-vdW-DF2, but 3 in r²SCAN+rVV10 and 3 in RPBE. On the face they all began from rev-vdW-DF2's spin, so one that favours another may bind it too weakly, by up to several tenths of an eV.", "rev-vdW-DF2": 323.0, "r²SCAN+rVV10": 323.0, "optB88-vdW": 323.0}, {"member": "Co(iPr-dad)2", "note": "None up to 923 K in RPBE. Perhaps lower in rev-vdW-DF2, r²SCAN+rVV10 and optB88-vdW. The precursor's carbon has no sink in the model's main runs, so any that stays shuts the face, and limits the growth by assumption. A lack of deposition by the precursor alone, or a window's upper end, is therefore no sign that it's stable. In the other limit, if its carbon can also become graphite with no barrier, which may be too easy, the precursor alone first goes on depositing at 275 °C in rev-vdW-DF2.", "rev-vdW-DF2": 323.0, "r²SCAN+rVV10": 323.0, "optB88-vdW": 323.0}, {"member": "Co(tmeda)Cl2", "note": "None up to 923 K in RPBE. Any metal from the precursor by itself grows at this compound face's rates, though it would soon cover the face, so such growth may be false. As the precursor lands, a ligand already lets go of much of its hold on the metal, so its binding includes that, and its first barriers aren't those of the whole molecule. Whether a search finds such a form is partly chance, and can make similar precursors' binding differ by over 2 eV. The precursor's carbon has no sink in the model's main runs, so any that stays shuts the face, and limits the growth by assumption. A lack of deposition by the precursor alone, or a window's upper end, is therefore no sign that it's stable. In the other limit, if its carbon can also become graphite with no barrier, which may be too easy, the precursor alone first goes on depositing at 525 °C in rev-vdW-DF2.", "rev-vdW-DF2": 423.0, "optB88-vdW": 473.0}, {"member": "Co2(CO)8", "note": "None up to 923 K in rev-vdW-DF2, r²SCAN+rVV10, optB88-vdW and RPBE. Any metal from the precursor by itself grows at this compound face's rates, though it would soon cover the face, so such growth may be false. The precursor's carbon has no sink in the model's main runs, so any that stays shuts the face, and limits the growth by assumption. A lack of deposition by the precursor alone, or a window's upper end, is therefore no sign that it's stable."}, {"member": "CoCp(CO)2", "note": "Perhaps lower in rev-vdW-DF2, r²SCAN+rVV10, optB88-vdW and RPBE. Any metal from the precursor by itself grows at this compound face's rates, though it would soon cover the face, so such growth may be false. The precursor's carbon has no sink in the model's main runs, so any that stays shuts the face, and limits the growth by assumption. A lack of deposition by the precursor alone, or a window's upper end, is therefore no sign that it's stable. In the other limit, if its carbon can also become graphite with no barrier, which may be too easy, the precursor alone first goes on depositing at 425 °C in rev-vdW-DF2.", "rev-vdW-DF2": 323.0, "r²SCAN+rVV10": 323.0, "optB88-vdW": 323.0, "RPBE": 323.0}, {"member": "CoCp2", "note": "Perhaps lower in rev-vdW-DF2, r²SCAN+rVV10 and optB88-vdW. Any metal from the precursor by itself grows at this compound face's rates, though it would soon cover the face, so such growth may be false. The precursor's carbon has no sink in the model's main runs, so any that stays shuts the face, and limits the growth by assumption. A lack of deposition by the precursor alone, or a window's upper end, is therefore no sign that it's stable. In the other limit, if its carbon can also become graphite with no barrier, which may be too easy, the precursor alone first goes on depositing at 400 °C in rev-vdW-DF2.", "rev-vdW-DF2": 323.0, "r²SCAN+rVV10": 323.0, "optB88-vdW": 323.0, "RPBE": 848.0}]}, {"quantity": "the lowest temperature at which the precursor by itself goes on depositing if its carbon can also become graphite with no barrier, in K", "methods_and_checks": ["Our own mean-field simulations of thermal ALD on one face of the film, every 25 °C from 50 to 650 °C, with rate constants from plane-wave DFT: rev-vdW-DF2's structures and vibrations, and each functional's single points. The model has only the film's own surface and buries free carbon only where a quantity says so, so it can miss the decomposition that ends a real window. It assumes that by-products never return, so that an uphill cycle can run, that a dose of Si or B limits itself, and that just one layer of a compound film can react in a cycle, and mixes freely. It also assumes that H and a co-reactant's own species don't crowd the precursor's, though in DFT's layers they do. Many windows rest on that, so a note gives rev-vdW-DF2's value with shared crowding where it differs. Each cycle has its own list of steps, whose choice can change a carbon-bearing precursor's growth hundreds of times, and decide whether there is any. A full layer can jam, since a step's products need their whole size in it, which can give a false lack of growth. Growth can be very sensitive to those sizes: making one residue 7% smaller cut one cycle's a hundredfold, and giving fragments that differ only in H their own sizes, in place of one, moved some onsets by over 200 K, in several functionals alike. Growth counts as the film's where it's near its composition, the precursor doesn't go on depositing with its residues, and no one foreign solid stays favoured, with over one atom a nm² of its foreign elements on the face, through all the doses (in unlimited growth, the precursor's) of the last cycle, or of most of the last ones where they swing. One usually is after some dose, so a real film may be impure. Growth doesn't count as self-limited where a longer dose of the precursor, or of a co-reactant with Al or Zn, was found to raise the deposit steeply, to several layers. All four functionals put every checked deposition from a halide, a carbonyl or RuO4 too far uphill, by about half of its enthalpy's mean size, so a lack of growth, or etching, may be false even where they agree. This model missed our pass mark against published processes (70% of each outcome right, and temperatures within 50 K, better than guessing their median and 75% in order). So did an earlier version, whose cases guided its changes. It ran at its own doses, on flat faces, and is fitted to no case, but wasn't built blind to any. Growth counted, self-limited or not, at any temperature that the paper tried, unless one foreign solid stayed favoured. The figures are rev-vdW-DF2's. Its new cases are too few for a pass. Of 6 processes that grew the metal, it grew it in 3, but all of those are just old cases with one more dose. In 6 that grew an oxide or a nitride, it grew no metal, but nothing else either. For 7 precursors, its temperatures of decomposition were a mean 219 K from the published ones (42% of the absolute temperature; +162 K with its sign), or 120 K (23%; +40 K) if their carbon can become graphite, against 85 K for guessing their median. Many of the published ones are only upper bounds, and one is disputed. On the old cases, which are no test of the changes, it grew the metal in 19 of the 24 that did (RPBE in 4, and rev-vdW-DF2 in 2 if every adsorbate crowds every other), and wrongly in 3 of the 11 that didn't. It was off by 78 K (16%; +58 K) in 18 lowest reported temperatures of growth, against 47 K for guessing, and by 267 K (50%; +255 K) in 8 of decomposition, or 126 K (24%; +37 K) with graphite, against 86 K. Temperatures outside 50 to 650 °C count as those ends, and without graphite 9 of the 15 precursors didn't decompose below 650 °C. Most of the processes that grew the metal burn the ligands of Ru, Rh or Ir, and none confirms the model's growth from a chloride, or of a silicide or an aluminide. The model also missed our pass mark on published processes for Co, Cu, Ni, Pt, W and four nitrides, with no silicide or aluminide among them. They were listed beforehand, but the model was then changed after runs on closely related cycles, and a few weren't calculated. In rev-vdW-DF2 it grew the metal in 13 of 15 that did (7 if every adsorbate crowds every other, and 4 in RPBE), though two of those were only a Cu precursor's own decomposition. The count stayed at 13 until more of nitrogen's steps were added, which made it 14, but that came after these results had been seen, so the gain is no test. It grew the metal in just 2 of 12 more that had been set aside as poorer tests. It grew a conducting nitride in 2 of 10 that did, and only from 450 °C. Of 28 that gave an oxide, another nitride or nothing, it wrongly grew the conductor in 11 (4 with that crowding), and nothing in 14. With O₂ or O₃ as the only co-reactant, all 12 processes of Co, Cu, Ni and W really gave oxides, but it gave the metal in 7. It was off by a mean 122 K (23% of the absolute temperature; +89 K with its sign) in 11 lowest reported temperatures of growth, most of all on the nitrides, against 79 K for guessing their median. In 11 temperatures of decomposition, many only bounds and none on Cu or Ni, it was off by 264 K (51%; +264 K), or 135 K (26%; +84 K) with graphite, against 66 K. Those figures count as 650 °C the 2 that didn't grow below that, and the 7 that didn't decompose (1 with graphite)."], "members": [{"member": "Co(CH2CHCH2)(CO)3", "note": "Any metal from the precursor by itself grows at this compound face's rates, though it would soon cover the face, so such growth may be false. The precursor's carbon has no sink in the model's main runs, so any that stays shuts the face, and limits the growth by assumption. A lack of deposition by the precursor alone, or a window's upper end, is therefore no sign that it's stable. In the other limit, if its carbon can also become graphite with no barrier, which may be too easy, the precursor alone first goes on depositing at 200 °C in rev-vdW-DF2.", "rev-vdW-DF2": 473.0, "optB88-vdW": 473.0, "RPBE": 523.0}, {"member": "Co(CO)3(NO)", "note": "Any metal from the precursor by itself grows at this compound face's rates, though it would soon cover the face, so such growth may be false. The precursor's carbon has no sink in the model's main runs, so any that stays shuts the face, and limits the growth by assumption. A lack of deposition by the precursor alone, or a window's upper end, is therefore no sign that it's stable. In the other limit, if its carbon can also become graphite with no barrier, which may be too easy, the precursor alone first goes on depositing at 200 °C in rev-vdW-DF2. Near or below the simulated amounts of N* and O*, DFT's layers rebuild the face or react, so their saturation is unsure, and a real face may go on reacting.", "rev-vdW-DF2": 473.0, "r²SCAN+rVV10": 473.0, "RPBE": 598.0}, {"member": "Co(Me-amd)2", "note": "Perhaps lower in rev-vdW-DF2, optB88-vdW and RPBE. With shared crowding, 348 K. Any metal from the precursor by itself grows at this compound face's rates, though it would soon cover the face, so such growth may be false. As the precursor lands, a ligand already lets go of much of its hold on the metal, so its binding includes that, and its first barriers aren't those of the whole molecule. Whether a search finds such a form is partly chance, and can make similar precursors' binding differ by over 2 eV. The precursor's carbon has no sink in the model's main runs, so any that stays shuts the face, and limits the growth by assumption. A lack of deposition by the precursor alone, or a window's upper end, is therefore no sign that it's stable. In the other limit, if its carbon can also become graphite with no barrier, which may be too easy, the precursor alone first goes on depositing at 50 °C in rev-vdW-DF2. Each functional takes free Co(Me-amd)2 at its own lowest spin, with 1 unpaired electron in rev-vdW-DF2, but 3 in r²SCAN+rVV10. On the face they all began from rev-vdW-DF2's spin, so one that favours another may bind it too weakly, by up to several tenths of an eV.", "rev-vdW-DF2": 323.0, "r²SCAN+rVV10": 423.0, "optB88-vdW": 323.0, "RPBE": 323.0}, {"member": "Co(acac)2", "note": "No temperature can be given in rev-vdW-DF2, r²SCAN+rVV10, optB88-vdW and RPBE. With shared crowding, 598 K. Any metal from the precursor by itself grows at this compound face's rates, though it would soon cover the face, so such growth may be false. The precursor's carbon has no sink in the model's main runs, so any that stays shuts the face, and limits the growth by assumption. A lack of deposition by the precursor alone, or a window's upper end, is therefore no sign that it's stable. In the other limit, if its carbon can also become graphite with no barrier, which may be too easy, the precursor alone still stops up to 650 °C in rev-vdW-DF2. Other residues, or fragments that don't reach bare C, can still shut the face, so that is no sign of stability either. Each functional takes free Co(acac)2 at its own lowest spin, with 1 unpaired electron in rev-vdW-DF2, but 3 in r²SCAN+rVV10. On the face they all began from rev-vdW-DF2's spin, so one that favours another may bind it too weakly, by up to several tenths of an eV."}, {"member": "Co(acac)3", "note": "No temperature can be given in RPBE. The precursor's carbon has no sink in the model's main runs, so any that stays shuts the face, and limits the growth by assumption. A lack of deposition by the precursor alone, or a window's upper end, is therefore no sign that it's stable. In the other limit, if its carbon can also become graphite with no barrier, which may be too easy, the precursor alone first goes on depositing at 325 °C in rev-vdW-DF2.", "rev-vdW-DF2": 598.0, "r²SCAN+rVV10": 923.0, "optB88-vdW": 923.0}, {"member": "Co(iPr-amd)2", "note": "No temperature can be given in RPBE. Any metal from the precursor by itself grows at this compound face's rates, though it would soon cover the face, so such growth may be false. As the precursor lands, a ligand already lets go of much of its hold on the metal, so its binding includes that, and its first barriers aren't those of the whole molecule. Whether a search finds such a form is partly chance, and can make similar precursors' binding differ by over 2 eV. The precursor's carbon has no sink in the model's main runs, so any that stays shuts the face, and limits the growth by assumption. A lack of deposition by the precursor alone, or a window's upper end, is therefore no sign that it's stable. Each functional takes free Co(iPr-amd)2 at its own lowest spin, with 1 unpaired electron in rev-vdW-DF2, but 3 in r²SCAN+rVV10 and 3 in RPBE. On the face they all began from rev-vdW-DF2's spin, so one that favours another may bind it too weakly, by up to several tenths of an eV.", "rev-vdW-DF2": 373.0, "optB88-vdW": 598.0}, {"member": "Co(iPr-dad)2", "note": "No temperature can be given in RPBE. The precursor's carbon has no sink in the model's main runs, so any that stays shuts the face, and limits the growth by assumption. A lack of deposition by the precursor alone, or a window's upper end, is therefore no sign that it's stable. In the other limit, if its carbon can also become graphite with no barrier, which may be too easy, the precursor alone first goes on depositing at 275 °C in rev-vdW-DF2.", "rev-vdW-DF2": 548.0, "r²SCAN+rVV10": 573.0, "optB88-vdW": 573.0}, {"member": "Co(tmeda)Cl2", "note": "Any metal from the precursor by itself grows at this compound face's rates, though it would soon cover the face, so such growth may be false. As the precursor lands, a ligand already lets go of much of its hold on the metal, so its binding includes that, and its first barriers aren't those of the whole molecule. Whether a search finds such a form is partly chance, and can make similar precursors' binding differ by over 2 eV. The precursor's carbon has no sink in the model's main runs, so any that stays shuts the face, and limits the growth by assumption. A lack of deposition by the precursor alone, or a window's upper end, is therefore no sign that it's stable. In the other limit, if its carbon can also become graphite with no barrier, which may be too easy, the precursor alone first goes on depositing at 525 °C in rev-vdW-DF2.", "rev-vdW-DF2": 798.0, "r²SCAN+rVV10": 773.0, "optB88-vdW": 823.0, "RPBE": 873.0}, {"member": "Co2(CO)8", "note": "Perhaps lower in RPBE. Any metal from the precursor by itself grows at this compound face's rates, though it would soon cover the face, so such growth may be false. The precursor's carbon has no sink in the model's main runs, so any that stays shuts the face, and limits the growth by assumption. A lack of deposition by the precursor alone, or a window's upper end, is therefore no sign that it's stable.", "rev-vdW-DF2": 398.0, "r²SCAN+rVV10": 398.0, "optB88-vdW": 398.0, "RPBE": 323.0}, {"member": "CoCp(CO)2", "note": "Any metal from the precursor by itself grows at this compound face's rates, though it would soon cover the face, so such growth may be false. The precursor's carbon has no sink in the model's main runs, so any that stays shuts the face, and limits the growth by assumption. A lack of deposition by the precursor alone, or a window's upper end, is therefore no sign that it's stable. In the other limit, if its carbon can also become graphite with no barrier, which may be too easy, the precursor alone first goes on depositing at 425 °C in rev-vdW-DF2.", "r²SCAN+rVV10": 723.0, "optB88-vdW": 673.0, "RPBE": 598.0}, {"member": "CoCp2", "note": "With shared crowding, 648 K. Any metal from the precursor by itself grows at this compound face's rates, though it would soon cover the face, so such growth may be false. The precursor's carbon has no sink in the model's main runs, so any that stays shuts the face, and limits the growth by assumption. A lack of deposition by the precursor alone, or a window's upper end, is therefore no sign that it's stable. In the other limit, if its carbon can also become graphite with no barrier, which may be too easy, the precursor alone first goes on depositing at 400 °C in rev-vdW-DF2.", "rev-vdW-DF2": 673.0, "r²SCAN+rVV10": 723.0, "optB88-vdW": 648.0, "RPBE": 923.0}]}, {"quantity": "the width of the film's window of self-limited growth up to 400 °C, in K (25 for each temperature in it)", "methods_and_checks": ["Our own mean-field simulations of thermal ALD on one face of the film, every 25 °C from 50 to 650 °C, with rate constants from plane-wave DFT: rev-vdW-DF2's structures and vibrations, and each functional's single points. The model has only the film's own surface and buries free carbon only where a quantity says so, so it can miss the decomposition that ends a real window. It assumes that by-products never return, so that an uphill cycle can run, that a dose of Si or B limits itself, and that just one layer of a compound film can react in a cycle, and mixes freely. It also assumes that H and a co-reactant's own species don't crowd the precursor's, though in DFT's layers they do. Many windows rest on that, so a note gives rev-vdW-DF2's value with shared crowding where it differs. Each cycle has its own list of steps, whose choice can change a carbon-bearing precursor's growth hundreds of times, and decide whether there is any. A full layer can jam, since a step's products need their whole size in it, which can give a false lack of growth. Growth can be very sensitive to those sizes: making one residue 7% smaller cut one cycle's a hundredfold, and giving fragments that differ only in H their own sizes, in place of one, moved some onsets by over 200 K, in several functionals alike. Growth counts as the film's where it's near its composition, the precursor doesn't go on depositing with its residues, and no one foreign solid stays favoured, with over one atom a nm² of its foreign elements on the face, through all the doses (in unlimited growth, the precursor's) of the last cycle, or of most of the last ones where they swing. One usually is after some dose, so a real film may be impure. Growth doesn't count as self-limited where a longer dose of the precursor, or of a co-reactant with Al or Zn, was found to raise the deposit steeply, to several layers. All four functionals put every checked deposition from a halide, a carbonyl or RuO4 too far uphill, by about half of its enthalpy's mean size, so a lack of growth, or etching, may be false even where they agree. This model missed our pass mark against published processes (70% of each outcome right, and temperatures within 50 K, better than guessing their median and 75% in order). So did an earlier version, whose cases guided its changes. It ran at its own doses, on flat faces, and is fitted to no case, but wasn't built blind to any. Growth counted, self-limited or not, at any temperature that the paper tried, unless one foreign solid stayed favoured. The figures are rev-vdW-DF2's. Its new cases are too few for a pass. Of 6 processes that grew the metal, it grew it in 3, but all of those are just old cases with one more dose. In 6 that grew an oxide or a nitride, it grew no metal, but nothing else either. For 7 precursors, its temperatures of decomposition were a mean 219 K from the published ones (42% of the absolute temperature; +162 K with its sign), or 120 K (23%; +40 K) if their carbon can become graphite, against 85 K for guessing their median. Many of the published ones are only upper bounds, and one is disputed. On the old cases, which are no test of the changes, it grew the metal in 19 of the 24 that did (RPBE in 4, and rev-vdW-DF2 in 2 if every adsorbate crowds every other), and wrongly in 3 of the 11 that didn't. It was off by 78 K (16%; +58 K) in 18 lowest reported temperatures of growth, against 47 K for guessing, and by 267 K (50%; +255 K) in 8 of decomposition, or 126 K (24%; +37 K) with graphite, against 86 K. Temperatures outside 50 to 650 °C count as those ends, and without graphite 9 of the 15 precursors didn't decompose below 650 °C. Most of the processes that grew the metal burn the ligands of Ru, Rh or Ir, and none confirms the model's growth from a chloride, or of a silicide or an aluminide. The model also missed our pass mark on published processes for Co, Cu, Ni, Pt, W and four nitrides, with no silicide or aluminide among them. They were listed beforehand, but the model was then changed after runs on closely related cycles, and a few weren't calculated. In rev-vdW-DF2 it grew the metal in 13 of 15 that did (7 if every adsorbate crowds every other, and 4 in RPBE), though two of those were only a Cu precursor's own decomposition. The count stayed at 13 until more of nitrogen's steps were added, which made it 14, but that came after these results had been seen, so the gain is no test. It grew the metal in just 2 of 12 more that had been set aside as poorer tests. It grew a conducting nitride in 2 of 10 that did, and only from 450 °C. Of 28 that gave an oxide, another nitride or nothing, it wrongly grew the conductor in 11 (4 with that crowding), and nothing in 14. With O₂ or O₃ as the only co-reactant, all 12 processes of Co, Cu, Ni and W really gave oxides, but it gave the metal in 7. It was off by a mean 122 K (23% of the absolute temperature; +89 K with its sign) in 11 lowest reported temperatures of growth, most of all on the nitrides, against 79 K for guessing their median. In 11 temperatures of decomposition, many only bounds and none on Cu or Ni, it was off by 264 K (51%; +264 K), or 135 K (26%; +84 K) with graphite, against 66 K. Those figures count as 650 °C the 2 that didn't grow below that, and the 7 that didn't decompose (1 with graphite)."], "members": [{"member": "Co(CH2CHCH2)(CO)3", "note": "With shared crowding, 0 K. The precursor's own deposition leaves 25 K of rev-vdW-DF2's window if its carbon can also become graphite with no barrier. At 275 °C rev-vdW-DF2 favours solid C after Co(CH2CHCH2)(CO)3, by 1.00 eV an atom; and C after SiHCl3, by 1.07 eV an atom. The model keeps such atoms on top, for another dose to remove, so a real film may be less pure, or that solid. At 300 °C in RPBE the deposit's ratio of Si to Co is over an eighth off 1, so some or all of it is another silicide or the metal, though it counts as CoSi. Any metal from the precursor by itself grows at this compound face's rates, though it would soon cover the face, so such growth may be false. The precursor's carbon has no sink in the model's main runs, so any that stays shuts the face, and limits the growth by assumption. A lack of deposition by the precursor alone, or a window's upper end, is therefore no sign that it's stable. In the other limit, if its carbon can also become graphite with no barrier, which may be too easy, the precursor alone first goes on depositing at 200 °C in rev-vdW-DF2. Up to 400 °C the film is etched as CoCl2 in only some functionals (350 to 400 °C in RPBE), so that may be their error. Whether the film grows up to 400 °C in rev-vdW-DF2 is reversed if a metal atom can join or leave the film with one halogen, as at a kink. In rev-vdW-DF2 at 275 to 325 °C a dose converts or removes nearly all of the main solid in the one layer within reach, so with a deeper reach it might go on.", "r²SCAN+rVV10": 175.0, "optB88-vdW": 0.0, "RPBE": 50.0}, {"member": "Co(CO)3(NO)", "note": "Any metal from the precursor by itself grows at this compound face's rates, though it would soon cover the face, so such growth may be false. The precursor's carbon has no sink in the model's main runs, so any that stays shuts the face, and limits the growth by assumption. A lack of deposition by the precursor alone, or a window's upper end, is therefore no sign that it's stable. In the other limit, if its carbon can also become graphite with no barrier, which may be too easy, the precursor alone first goes on depositing at 200 °C in rev-vdW-DF2. Growth counts as self-limited at 400 to 425 °C in rev-vdW-DF2, though it's unlimited at a lower temperature. Only thresholds tell the two apart, so it may still rise in step with the dose. Such swings need the model's uniform layer, and may not be real. Up to 400 °C the film is etched as CoCl2 in only some functionals (400 °C in RPBE), so that may be their error. Near or below the simulated amounts of N* and O*, DFT's layers rebuild the face or react, so their saturation is unsure, and a real face may go on reacting.", "rev-vdW-DF2": 0.0, "r²SCAN+rVV10": 0.0, "optB88-vdW": 0.0}, {"member": "Co(Me-amd)2", "note": "Any metal from the precursor by itself grows at this compound face's rates, though it would soon cover the face, so such growth may be false. As the precursor lands, a ligand already lets go of much of its hold on the metal, so its binding includes that, and its first barriers aren't those of the whole molecule. Whether a search finds such a form is partly chance, and can make similar precursors' binding differ by over 2 eV. The precursor's carbon has no sink in the model's main runs, so any that stays shuts the face, and limits the growth by assumption. A lack of deposition by the precursor alone, or a window's upper end, is therefore no sign that it's stable. In the other limit, if its carbon can also become graphite with no barrier, which may be too easy, the precursor alone first goes on depositing at 50 °C in rev-vdW-DF2. Each functional takes free Co(Me-amd)2 at its own lowest spin, with 1 unpaired electron in rev-vdW-DF2, but 3 in r²SCAN+rVV10. On the face they all began from rev-vdW-DF2's spin, so one that favours another may bind it too weakly, by up to several tenths of an eV.", "rev-vdW-DF2": 0.0, "r²SCAN+rVV10": 0.0, "optB88-vdW": 0.0, "RPBE": 0.0}, {"member": "Co(acac)2", "note": "With shared crowding, 50 K. At 375 °C rev-vdW-DF2 favours solid SiO2 after Co(acac)2, by 0.95 eV an atom; and C after SiHCl3, by 0.84 eV an atom. The model keeps such atoms on top, for another dose to remove, so a real film may be less pure, or that solid. Any metal from the precursor by itself grows at this compound face's rates, though it would soon cover the face, so such growth may be false. The precursor's carbon has no sink in the model's main runs, so any that stays shuts the face, and limits the growth by assumption. A lack of deposition by the precursor alone, or a window's upper end, is therefore no sign that it's stable. In the other limit, if its carbon can also become graphite with no barrier, which may be too easy, the precursor alone still stops up to 650 °C in rev-vdW-DF2. Other residues, or fragments that don't reach bare C, can still shut the face, so that is no sign of stability either. Each functional takes free Co(acac)2 at its own lowest spin, with 1 unpaired electron in rev-vdW-DF2, but 3 in r²SCAN+rVV10. On the face they all began from rev-vdW-DF2's spin, so one that favours another may bind it too weakly, by up to several tenths of an eV. Up to 400 °C the film is etched as CoCl2 in only some functionals (400 °C in optB88-vdW; 325 to 400 °C in RPBE), so that may be their error. At 325 °C that gas's vapour pressure is about 1e-1 Pa in rev-vdW-DF2, 1e-4 Pa in r²SCAN+rVV10, 1e-2 Pa in optB88-vdW and 1e9 Pa in RPBE.", "optB88-vdW": 0.0, "RPBE": 0.0}, {"member": "Co(acac)3", "note": "The precursor's own deposition leaves 0 K of rev-vdW-DF2's window if its carbon can also become graphite with no barrier. At 375 °C rev-vdW-DF2 favours solid C after Co(acac)3, by 0.80 eV an atom; and C after SiHCl3, by 0.85 eV an atom. The model keeps such atoms on top, for another dose to remove, so a real film may be less pure, or that solid. The precursor's carbon has no sink in the model's main runs, so any that stays shuts the face, and limits the growth by assumption. A lack of deposition by the precursor alone, or a window's upper end, is therefore no sign that it's stable. In the other limit, if its carbon can also become graphite with no barrier, which may be too easy, the precursor alone first goes on depositing at 325 °C in rev-vdW-DF2. Up to 400 °C the film is etched as CoCl2 in only some functionals (375 to 400 °C in optB88-vdW; 325 to 400 °C in RPBE), so that may be their error. At 325 °C that gas's vapour pressure is about 1e-1 Pa in rev-vdW-DF2, 1e-4 Pa in r²SCAN+rVV10, 1e-2 Pa in optB88-vdW and 1e9 Pa in RPBE.", "optB88-vdW": 0.0, "RPBE": 0.0}, {"member": "Co(iPr-amd)2", "note": "With shared crowding, 0 K. The precursor's own deposition leaves 75 K of rev-vdW-DF2's window if its carbon can also become graphite with no barrier. At 325 °C rev-vdW-DF2 favours solid Si3N4 after Co(iPr-amd)2, by 0.85 eV an atom; and C after SiHCl3, by 0.90 eV an atom. The model keeps such atoms on top, for another dose to remove, so a real film may be less pure, or that solid. Any metal from the precursor by itself grows at this compound face's rates, though it would soon cover the face, so such growth may be false. As the precursor lands, a ligand already lets go of much of its hold on the metal, so its binding includes that, and its first barriers aren't those of the whole molecule. Whether a search finds such a form is partly chance, and can make similar precursors' binding differ by over 2 eV. The precursor's carbon has no sink in the model's main runs, so any that stays shuts the face, and limits the growth by assumption. A lack of deposition by the precursor alone, or a window's upper end, is therefore no sign that it's stable. Each functional takes free Co(iPr-amd)2 at its own lowest spin, with 1 unpaired electron in rev-vdW-DF2, but 3 in r²SCAN+rVV10 and 3 in RPBE. On the face they all began from rev-vdW-DF2's spin, so one that favours another may bind it too weakly, by up to several tenths of an eV. Growth counts as self-limited at 175 to 375 °C in rev-vdW-DF2, though it's unlimited at a lower temperature. Only thresholds tell the two apart, so it may still rise in step with the dose. Up to 400 °C the film is etched as CoCl2 in only some functionals (325 to 400 °C in RPBE), so that may be their error. At 325 °C that gas's vapour pressure is about 1e-1 Pa in rev-vdW-DF2, 1e-4 Pa in r²SCAN+rVV10, 1e-2 Pa in optB88-vdW and 1e9 Pa in RPBE.", "optB88-vdW": 0.0, "RPBE": 0.0}, {"member": "Co(iPr-dad)2", "note": "With shared crowding, 0 K. The precursor's own deposition leaves 75 K of rev-vdW-DF2's window if its carbon can also become graphite with no barrier. At 325 °C rev-vdW-DF2 favours solid C after Co(iPr-dad)2, by 0.91 eV an atom; and C after SiHCl3, by 0.85 eV an atom. The model keeps such atoms on top, for another dose to remove, so a real film may be less pure, or that solid. At 275 °C in r²SCAN+rVV10 the deposit's ratio of Si to Co is over an eighth off 1, so some or all of it is another silicide or the metal, though it counts as CoSi. The precursor's carbon has no sink in the model's main runs, so any that stays shuts the face, and limits the growth by assumption. A lack of deposition by the precursor alone, or a window's upper end, is therefore no sign that it's stable. In the other limit, if its carbon can also become graphite with no barrier, which may be too easy, the precursor alone first goes on depositing at 275 °C in rev-vdW-DF2. Up to 400 °C the film is etched as CoCl2 in only some functionals (400 °C in optB88-vdW; 325 to 400 °C in RPBE), so that may be their error. At 325 °C that gas's vapour pressure is about 1e-1 Pa in rev-vdW-DF2, 1e-4 Pa in r²SCAN+rVV10, 1e-2 Pa in optB88-vdW and 1e9 Pa in RPBE.", "rev-vdW-DF2": 200.0, "RPBE": 0.0}, {"member": "Co(tmeda)Cl2", "note": "With shared crowding, 25 K. At 275 °C rev-vdW-DF2 favours solid C after Co(tmeda)Cl2, by 1.08 eV an atom. The model keeps such atoms on top, for another dose to remove, so a real film may be less pure, or that solid. Any metal from the precursor by itself grows at this compound face's rates, though it would soon cover the face, so such growth may be false. As the precursor lands, a ligand already lets go of much of its hold on the metal, so its binding includes that, and its first barriers aren't those of the whole molecule. Whether a search finds such a form is partly chance, and can make similar precursors' binding differ by over 2 eV. The precursor's carbon has no sink in the model's main runs, so any that stays shuts the face, and limits the growth by assumption. A lack of deposition by the precursor alone, or a window's upper end, is therefore no sign that it's stable. In the other limit, if its carbon can also become graphite with no barrier, which may be too easy, the precursor alone first goes on depositing at 525 °C in rev-vdW-DF2. Growth counts as self-limited at 475 to 650 °C in r²SCAN+rVV10, though it's unlimited at a lower temperature. Only thresholds tell the two apart, so it may still rise in step with the dose. Up to 400 °C the film is etched as CoCl2 in only some functionals (275 to 400 °C in RPBE), so that may be their error. At 275 °C that gas's vapour pressure is about 1e-2 Pa in rev-vdW-DF2, 1e-6 Pa in r²SCAN+rVV10, 1e-3 Pa in optB88-vdW and 1e8 Pa in RPBE.", "rev-vdW-DF2": 275.0}, {"member": "Co2(CO)8", "note": "Any metal from the precursor by itself grows at this compound face's rates, though it would soon cover the face, so such growth may be false. The precursor's carbon has no sink in the model's main runs, so any that stays shuts the face, and limits the growth by assumption. A lack of deposition by the precursor alone, or a window's upper end, is therefore no sign that it's stable.", "rev-vdW-DF2": 0.0, "r²SCAN+rVV10": 0.0, "optB88-vdW": 0.0, "RPBE": 0.0}, {"member": "CoCl2", "note": "With shared crowding, 75 K. For this halide the functionals may err downhill. rev-vdW-DF2's enthalpy of 1/2 [CoCl2]2(g) → Co(s) + Cl2(g) at 25 °C is 0.99 eV, 40% under ωB97M-V's 1.66 (which uses the metal's measured sublimation), and optB88-vdW's is near it. So their growth, above all by the precursor alone, may be false or begin too cold. Any metal from the precursor by itself grows at this compound face's rates, though it would soon cover the face, so such growth may be false. The model doesn't let it, so any growth there may be false. Growth counts as self-limited at 500 to 650 °C in r²SCAN+rVV10, though it's unlimited at a lower temperature. Only thresholds tell the two apart, so it may still rise in step with the dose.", "RPBE": 50.0}, {"member": "CoCp(CO)2", "note": "With shared crowding, 0 K. At 375 °C rev-vdW-DF2 favours solid C after CoCp(CO)2, by 1.26 eV an atom; and C after SiHCl3, by 0.86 eV an atom. The model keeps such atoms on top, for another dose to remove, so a real film may be less pure, or that solid. Any metal from the precursor by itself grows at this compound face's rates, though it would soon cover the face, so such growth may be false. The precursor's carbon has no sink in the model's main runs, so any that stays shuts the face, and limits the growth by assumption. A lack of deposition by the precursor alone, or a window's upper end, is therefore no sign that it's stable. In the other limit, if its carbon can also become graphite with no barrier, which may be too easy, the precursor alone first goes on depositing at 425 °C in rev-vdW-DF2. Up to 400 °C the film is etched as CoCl2 in only some functionals (400 °C in RPBE), so that may be their error.", "r²SCAN+rVV10": 0.0, "optB88-vdW": 0.0}, {"member": "CoCp2", "note": "The precursor's own deposition leaves 50 K of rev-vdW-DF2's window if its carbon can also become graphite with no barrier. At 375 °C rev-vdW-DF2 favours solid C after CoCp2, by 1.17 eV an atom; and C after SiHCl3, by 0.84 eV an atom. The model keeps such atoms on top, for another dose to remove, so a real film may be less pure, or that solid. Any metal from the precursor by itself grows at this compound face's rates, though it would soon cover the face, so such growth may be false. The precursor's carbon has no sink in the model's main runs, so any that stays shuts the face, and limits the growth by assumption. A lack of deposition by the precursor alone, or a window's upper end, is therefore no sign that it's stable. In the other limit, if its carbon can also become graphite with no barrier, which may be too easy, the precursor alone first goes on depositing at 400 °C in rev-vdW-DF2. Up to 400 °C the film is etched as CoCl2 in only some functionals (400 °C in optB88-vdW; 325 to 400 °C in RPBE), so that may be their error. At 325 °C that gas's vapour pressure is about 1e-1 Pa in rev-vdW-DF2, 1e-4 Pa in r²SCAN+rVV10, 1e-2 Pa in optB88-vdW and 1e9 Pa in RPBE.", "optB88-vdW": 0.0, "RPBE": 0.0}, {"member": "CoH(PF3)4", "note": "Any metal from the precursor by itself grows at this compound face's rates, though it would soon cover the face, so such growth may be false. Up to 400 °C the film is etched as CoCl2 in only some functionals (400 °C in rev-vdW-DF2; 350 to 400 °C in optB88-vdW; 325 to 400 °C in RPBE), so that may be their error. At 325 °C that gas's vapour pressure is about 1e-1 Pa in rev-vdW-DF2, 1e-4 Pa in r²SCAN+rVV10, 1e-2 Pa in optB88-vdW and 1e9 Pa in RPBE.", "rev-vdW-DF2": 0.0, "r²SCAN+rVV10": 0.0, "optB88-vdW": 0.0, "RPBE": 0.0}]}]}